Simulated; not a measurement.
{"property": "structure and energy of a dislocation's core", "host": "InN", "host_structure": "wurtzite", "dislocation": "threading screw (c-type) dislocation", "burgers_vector": "[0001], 5.72 Å long", "line": "[0001]", "form": "another bonding, which relaxed from the start 'double 6 ring, with bonds between like atoms', split or spread over 7 Å (rings as seen along the line)", "series": "The threading screw (c-type) dislocation by host and by form, and the dislocations of InN.", "cell": "A periodic cell of 336 atoms, 5.7 Å long along the line, has two straight dislocations of opposite sign. Each lies 21 Å from the nearest other, and the cell was strained to cancel its mean stress, except along the line.", "method": "Plane-wave PAW DFT, at 0 K, with no vibrations or spin–orbit coupling. Every run has a cutoff of 330 eV (the middle of its fade, and below the program's default for many elements) and Gaussian smearing of 0.01 eV. r²SCAN relaxed the structures, at its own lattice. The values in HSE06 and LAK are single points on those, scaled for LAK to its own volume. Each supercell's energy follows the DFT code's search for lower electronic states, magnetic ones included. Forces are under 0.005 eV/Å on a 1×1×2 k-mesh that is shifted by a quarter step. The final energies and bands are on Γ-centred meshes, of 1×1×8 in r²SCAN and LAK, and 1×1×4 in HSE06.", "search": "Classical potentials, fitted to other crystals of this sort or to this one, relaxed 2378 starts from elasticity, some after heating. DFT relaxed 4 of their low or well-known forms. The learned potential PET-MAD then relaxed 480 random leaps from the lowest, and DFT relaxed 5 of its other forms. Only neutral, stoichiometric cells of this period were tried.", "definition": "Energies are for each Å of one dislocation, as the mean of the two. The excess is over the same atoms in the perfect crystal, and depends on this cell. The core's energy is that less the array's anisotropic elastic energy, such that a lone dipole of width d along x has 2 E_core + 2 K ln(d/b). So it depends on the choice of b as the core's radius. The excess volume is the cell's over the crystal's for the same atoms, at the crystal's length along the line. It includes the change that would cancel the relaxation's leftover stress, by linear elasticity. Forms are compared by the core's energy, with r²SCAN's elastic energies in every method.", "known_errors": "This kind of calculation missed its check against measurements. Only 4 of 11 HSE06 level depths were within a factor of 1.5 (median error 61%), and those of partials in CdTe, ZnSe and GaN, which charge each other in these cells, were 680–850% too deep. r²SCAN matched 9 of 11 imaged forms, no better than guessing, missing AlN's edge and GaN's mixed core. Two spacings in CdTe were 1% and 11% too wide. Energies and bond lengths are unchecked. For the lowest forms of 12 partials and Lomer dislocations, a cell with 1.8 times the atoms changed the core's energy by 0.005 eV/Å (2%) on average, and the array's HSE06 gap by 0.05 eV (5%). Split and metallic cores can change several times as much. In 19 random cases, twice as many leaps from another seed found a lower form twice, by up to 0.015 eV/Å (4%), and once missed the first search's, by 0.07 eV/Å (12%). In 58 tests of r²SCAN, PBEsol and RPBE on small cells, these settings gave forces within 0.5% of those at 600 eV with the default cores.", "doubts": ["Some of these results are doubtful; see the notes after them."], "excess_energy_eV_per_ang": {"r²SCAN": 2.296, "HSE06": 2.424, "LAK": 2.402}, "agreement": "They span 0.128 eV/Å, or 5% of their mean size.", "in_r²SCAN": {"core_energy_eV_per_ang": 1.714, "elastic_energy_eV_per_ang": 0.582, "prefactor_K_eV_per_ang": 0.824, "excess_volume_ang3_per_ang": -0.4, "crystal": {"lattice_ang": {"a": 3.548, "c": 5.722}, "stiffness_GPa": {"C11": 223, "C12": 110, "C13": 91, "C33": 228, "C44": 51}}}, "forms": {"energy_over_r²SCAN's_lowest_form_eV_per_ang": {"a bonding that the learned potential proposed, split or spread over 7 Å": {"r²SCAN": 0.0, "HSE06": 0.0, "LAK": 0.0}, "another bonding, which relaxed from the start 'double 6 ring, with bonds between like atoms', split or spread over 7 Å (rings as seen along the line)": {"r²SCAN": 0.03, "HSE06": 0.043, "LAK": 0.03}, "another bonding, which relaxed from the start 'double 6 ring, with its middle columns unbonded', split or spread over 7 Å (rings as seen along the line)": {"r²SCAN": 0.031, "HSE06": 0.045, "LAK": 0.03}, "double 6 ring, with its middle columns unbonded (rings as seen along the line)": {"r²SCAN": 0.43, "HSE06": 0.469, "LAK": 0.414}}, "agreement": "No method puts another form more than 0.005 eV/Å below r²SCAN's lowest.", "starts_that_gave_no_form_of_their_own": {"single 6 ring": "It became like the form: double 6 ring, with its middle columns unbonded (rings as seen along the line)."}}, "Kohn_Sham_levels": {"about": "In eV above the perfect crystal's valence edge, as the potential at the atoms farthest from the cores places it, and at the mesh's k-points. They include the shifts from the array's strain. Where has_gap is false, bands overlap or are partly filled. bands has up to four filled and four empty ones that reach into the gap (in a magnetic cell each is one spin's), each as its lowest and highest level, its filling, and at its end nearest mid-gap its shares within 2.3 bonds of the first core and the second core (where an even spread gives 0.08).", "r²SCAN": {"crystal's_gap": 0.08, "highest_filled_level": 0.99, "lowest_empty_level": 0.97, "has_gap": false, "sum_of_the_moments'_sizes_muB": 0.46}, "HSE06": {"crystal's_gap": 0.68, "highest_filled_level": 1.41, "lowest_empty_level": 1.49, "has_gap": false, "sum_of_the_moments'_sizes_muB": 0.82, "bands": [[0.8, 1.3, 1.0, 0.95, 0.0], [0.8, 1.33, 1.0, 0.0, 0.95], [0.93, 1.78, 0.75, 0.94, 0.0], [0.93, 1.8, 0.75, 0.0, 0.94], [1.19, 2.54, 0.25, 0.85, 0.01], [1.19, 2.55, 0.25, 0.01, 0.85]]}, "LAK": {"crystal's_gap": 0.23, "highest_filled_level": 1.07, "lowest_empty_level": 1.06, "has_gap": false, "sum_of_the_moments'_sizes_muB": 0.97}}, "structure_in_r²SCAN": {"about": "z is along the line, and y normal to {1-100}. The atoms nearest to a core are given as element, x, y and z in Å from its middle, and Löwdin charge in e (less the cell's mean). Atoms count as bonded within 1.2 times the crystal's bond, and like ones that share no unlike neighbour within 1.22 times their covalent radii's sum and 1.4 bonds (1.5 if both lack a neighbour).", "cell_ang": [[19.59, -21.48, 2.87], [23.01, 21.48, -2.86], [0.0, 0.0, 5.72]], "first core": {"period_ang": 5.72, "in_5.72_ang_of_line": {"rings_of_3_4_5_or_7_atoms": {"5": 4, "7": 16}, "atoms_without_their_four_usual_neighbours": {"In bonded to 1 In and 4 N": 2, "In bonded to 2 In and 2 N": 2, "N bonded to 2 In and 1 N": 2}}, "shortest_and_longest_bonds_ang": {"In–N": [2.11, 2.56], "In–In": [2.71, 2.81], "N–N": [1.18, 1.18]}, "least_and_greatest_bond_angle_deg": [66, 140], "least_and_greatest_Voronoi_volume_percent_over_the_crystal's": [-5.6, 16.9], "electron's_potential_energy_around_it_over_the_far_atoms'_eV": -0.15, "atoms": ["N -0.51 0.23 2.36 -0.16", "N 0.57 -0.24 2.31 -0.16", "In 1.03 -0.86 5.23 0.42", "In -1.05 0.87 5.22 0.41", "N 2.70 0.55 5.24 -0.87", "N -2.72 -0.55 5.23 -0.87", "In -0.97 2.62 1.68 0.67", "In 0.95 -2.64 1.68 0.68", "N 1.11 -2.61 3.84 -0.86", "N -1.12 2.61 3.84 -0.86", "In 2.80 0.61 3.10 0.86", "In -2.81 -0.62 3.10 0.86", "In 2.57 2.52 0.65 0.87", "In -2.58 -2.53 0.65 0.87", "N 2.50 2.69 2.85 -0.87", "N -2.51 -2.69 2.85 -0.87", "In 0.79 3.60 4.07 0.87", "In -0.80 -3.61 4.07 0.87", "N 0.72 3.63 0.53 -0.87", "N -0.73 -3.64 0.53 -0.87"]}, "second core": {"period_ang": 5.72, "in_5.72_ang_of_line": {"rings_of_3_4_5_or_7_atoms": {"5": 4, "7": 12}, "atoms_without_their_four_usual_neighbours": {"In bonded to 1 In and 4 N": 2, "In bonded to 2 In and 2 N": 2, "In bonded to 3 N": 1, "N bonded to 1 In and 1 N": 1, "N bonded to 2 In and 1 N": 1}}, "shortest_and_longest_bonds_ang": {"In–N": [2.11, 2.53], "In–In": [2.71, 2.81], "N–N": [1.18, 1.18]}, "least_and_greatest_bond_angle_deg": [65, 141], "least_and_greatest_Voronoi_volume_percent_over_the_crystal's": [-6.9, 16.8], "electron's_potential_energy_around_it_over_the_far_atoms'_eV": -0.16, "atoms": ["N -0.43 0.29 0.42 -0.16", "N 0.51 -0.41 0.31 -0.16", "In 1.26 -0.47 3.26 0.42", "In -1.28 0.49 3.24 0.40", "N 0.92 -2.62 3.27 -0.87", "In -2.75 -0.45 5.43 0.67", "N -0.92 2.65 3.26 -0.87", "In 2.77 0.48 5.43 0.69", "N 2.81 0.33 1.87 -0.86", "N -2.83 -0.31 1.86 -0.86", "In 0.91 -2.74 1.13 0.86", "In -0.91 2.75 1.13 0.86", "In -0.87 -3.48 4.39 0.87", "In 0.86 3.49 4.39 0.87", "N -1.04 -3.50 0.87 -0.87", "In -2.70 -2.46 2.09 0.87", "N 1.04 3.51 0.87 -0.87", "In 2.69 2.48 2.09 0.87", "N -2.75 -2.43 4.27 -0.87", "N 2.74 2.45 4.27 -0.87"]}}, "notes_on_the_results": {"doubts": ["In r²SCAN this cell has little or no gap, so its energy and structure may depend on the few k-points along the line, and a hybrid's gap or moments there can be false.", "A core is split or spread over 7 Å, so its parts lie nearer to the other dislocation than its middle does, and its energy depends on this cell more than a compact one's."]}, "run_times": ["r²SCAN relaxations of a clean dipole's atoms and cell, in the DFT code, 6 runs (336 atoms): 1,247 to 5,966 s each on 16 vCPUs (AMD EPYC).", "r²SCAN single point of a clean dipole, with a search for lower electronic states, in the DFT code (336 atoms): 72 s on one H200.", "HSE06 single point of a clean dipole, with a search for lower electronic states, in the DFT code (336 atoms): 84 s on one H100.", "LAK single point of a clean dipole, with a search for lower electronic states, in the DFT code (336 atoms): 88 s on one H200.", "a search for other forms of the cores, with the learned potential PET-MAD, 3 runs (336 atoms): 500 to 1,368 s each on 16 vCPUs (AMD EPYC, Intel Xeon).", "r²SCAN single point of the perfect supercell, with a search for lower electronic states, in the DFT code (336 atoms): 31 s on one H200.", "HSE06 single point of the perfect supercell, with a search for lower electronic states, in the DFT code (336 atoms): 42 s on one H200.", "LAK single point of the perfect supercell, with a search for lower electronic states, in the DFT code (336 atoms): 34 s on one H200."]}